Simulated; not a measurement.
{"reaction": "HfCpCl3 + SiH(OSiH3)3 → HfHCpCl2 + SiCl(OSiH3)3", "site": "SiH(OSiH3)3 stands for a hydride. The surface is silica.", "what": "Exchange. It breaks Hf–Cl and Si–H, and makes Hf–H and Si–Cl.", "abbreviations": {"Cp": "cyclopentadienyl, C5H5"}, "about": "In area-selective deposition, unwanted growth often starts at a few sites or flaws of the surface that should stay bare. This is one first reaction at such a site, of a precursor, a fragment of one, an inhibitor, a co-reactant or a by-product. The second reactant is a small molecule that stands for one site of a surface, and its other groups only cap the bonds that would go on into the solid. It's free in the gas, so it lacks the solid's stiffness, crowding and neighbouring sites, and a cap that bends round and binds can set a value or a trend. Each molecule is taken as a monomer, though some dimerise, as many of Al's do. The entropies and rates are those of two free molecules, so they don't give a chance of sticking to a surface. The reaction was listed by rule, so the same pair may react faster in another way, and its molecules may never have been made. A complex may be held by a cap, and needn't be the lowest. Formulas show which atoms were joined at the start, and no multiple bonds.", "method": {"program": "PySCF 2.15.1, in Gaussian basis sets with density fitting. Elements beyond Kr have scalar-relativistic core potentials, and lighter ones no relativity.", "search": "The learned potential OrbMol-v2 searched each molecule's shapes, conformers and spins. It sought the path from random guesses with the bonds half made, and by drawing the free molecules together, and followed each saddle down on both sides. Isomers of one complex are taken to interconvert freely.", "structures": "The lowest few forms of each molecule and the lowest path's saddles were relaxed in ωB97X-D3(BJ), in def2-TZVP with def2-SVP on C and H. So were that path's intermediates, and the reactants' complex and the deepest one where the potential binds them by over 34 kJ/mol, in one whole spin. That functional also gave the harmonic vibrations (by finite differences), the dipoles, the Mayer bond orders and the Hirshfeld charges, whose free atoms are spherical, spin-restricted Hartree–Fock ones.", "energies": "Single points on those structures in def2-TZVPD, with no counterpoise correction. ωB97M-V is the main method, and each molecule has the spin that is lowest in it. Open shells are unrestricted, and so is a singlet saddle, pair's complex or molecule with a partly filled d shell, where ωB97X-D3(BJ) finds that lower. Those states were tested for stability only in that functional, from which the others start. The d⁰ molecules of Cr, Ru and Os were tested too, unless a doubt says otherwise, but are taken as open shells only where all four functionals prefer that by 8 kJ/mol or more, since exact exchange favours it. Other singlet molecules are restricted and untested. r²SCAN has no exact exchange, and usually puts barriers too low. Spin–orbit coupling is left out, but for the levels of free O, OH and halogen atoms, which are from separate first-order PBE0 runs in our DFT code.", "CCSD(T)": "On restricted Hartree–Fock orbitals with a frozen core, in def2-TZVPP, plus MP2's change on going to def2-QZVPP. It isn't extrapolated to a complete basis. Transition metals' outer s and p shells, and the d shells of Ga to Br and In to I, are correlated in these valence bases with no counterpoise correction, which overbinds their saddles and complexes (by up to 26 kJ/mol, or 39%, in a few tests in MP2).", "thermal_terms": "Ideal gases at 1 bar, of rigid rotors with unscaled harmonic vibrations, each in one conformer. The entropy of modes under about 100 cm⁻¹ is damped by Grimme's formula. All the methods share these terms.", "rates": "Transition-state theory from the free reactants over each saddle, with Eckart's tunnelling. That is in series with their meeting, as hard spheres 5 Å across, and with the products' parting, by detailed balance with such a meeting (or for a single product, with its falling apart at kT/h). They're forward rates, in the limit of high pressure, with any complex in a steady state. An error of 10 kJ/mol changes one eightfold at 300 °C. The shared entropies' error can be tenfold too, and isn't in the spread."}, "known_errors": ["Against measurements on small molecules, ωB97M-V missed three of our five marks. Its reaction enthalpies are off by 7 kJ/mol on average (8%) in 27 cases with no transition metal, which passed, and by 20 (24%) in 14 with one, which missed. Its 16 rates of abstraction are off threefold on average, which passed. Its 12 other rates are off twentyfold, and their changes between like cases by 106%, which missed. The worst are its only two of transition metals: Ti(NMe2)4 with NH3 is ten million times too slow, for no known reason, and Fe(CO)4 with H2, which changes spin, 20,000 times too fast. Its 20 activation energies are off by 7 kJ/mol (42%), which missed. In that order CCSD(T), which lacks that Ti case, is off by 6%, 16%, elevenfold, eightfold and 21%. Four more cases have no calculated rate. Nearly all the rates are of silanes and germanes, and none is of Mo, W, Ru, Rh or Ir, nor of an exchange between centres, a silylation, an addition to an oxo or a transfer of O.", "In 47 random cases with a rate, most of them small, a separate search from other random starts gave one over ten times higher in 1 (2%), by 300,000 times, and over ten times lower in 2.", "DFT refines only the potential's lowest saddle for a stage, unless that fails. ", "No site's model was checked against a measurement on a surface. So a small difference between two sites may be chance."], "molecules": {"HfCpCl3": {"spin": "singlet", "reacting_bonds": ["Hf–Cl 2.35 Å, order 1.10"], "charges_e": ["Hf +0.56"], "dipole_D": 4.32, "symmetry_number": 1}, "SiH(OSiH3)3": {"spin": "singlet", "reacting_bonds": ["Si–H 1.47 Å, order 0.97"], "charges_e": ["Si +0.56"], "dipole_D": 0.9, "symmetry_number": 3}, "HfHCpCl2": {"spin": "singlet", "reacting_bonds": ["Hf–H 1.83 Å, order 0.97"], "charges_e": ["Hf +0.54"], "dipole_D": 3.8, "symmetry_number": 1}, "SiCl(OSiH3)3": {"spin": "singlet", "reacting_bonds": ["Si–Cl 2.06 Å, order 1.12"], "charges_e": ["Si +0.57"], "dipole_D": 0.12, "symmetry_number": 3}}, "reaction_enthalpy_at_298_K_kJ_mol": {"ωB97M-V": 82.9, "PW6B95-D3(BJ)": 90.5, "PBE0-D3(BJ)": 86.3, "r²SCAN-D4": 86.9, "CCSD(T)": 87.7, "range": "7.6 kJ/mol, 9% of their mean size", "signs": "agree"}, "of_which_zero_point_kJ_mol": -5.7, "reaction_entropy_at_298_K_J_mol_K": 6.7, "ωB97M-V_reaction_free_energy_at_1_bar_kJ_mol": {"100 °C": 80.8, "200 °C": 80.8, "300 °C": 80.8, "400 °C": 80.9}, "paths": [{"whole_spin": "singlet", "tries": 200, "path": "The lowest found. A lower one may exist.", "stages": [{"imaginary_mode_cm-1": "72i", "enthalpy_over_the_free_reactants_at_298_K_kJ_mol": {"ωB97M-V": 61.4, "PW6B95-D3(BJ)": 49.9, "PBE0-D3(BJ)": 60.2, "r²SCAN-D4": 68.9, "range": "19.0 kJ/mol, 32% of their mean size", "signs": "agree"}, "of_which_zero_point_kJ_mol": 8.0, "entropy_at_298_K_J_mol_K": -239.7, "parting": ["Hf–Cl 2.70 Å, order 0.44", "Si–H 1.59 Å, order 0.57"], "forming": ["Hf–H 2.01 Å, order 0.36", "Si–Cl 2.30 Å, order 0.68"], "other_bonds_between_the_two": ["Hf–Si 2.85 Å, order 0.23", "Hf–O 2.29 Å, order 0.31"], "charge_on_the_first_reactants_atoms_e": 0.05, "structure_Å": "Hf 0.00 0.00 0.00; C 0.21 -1.86 -1.63; H 0.63 -2.80 -1.27; C -1.17 -1.49 -1.60; H -1.98 -2.10 -1.21; C -1.28 -0.18 -2.12; H -2.19 0.41 -2.19; C 0.02 0.26 -2.48; H 0.27 1.25 -2.87; C 0.94 -0.78 -2.18; H 2.02 -0.74 -2.32; Cl -0.38 -2.22 1.49; Cl -0.47 2.34 -0.20; Cl 2.31 -0.02 0.61; Si -3.98 0.38 3.87; H -5.18 1.15 3.47; H -4.39 -0.95 4.38; H -3.24 1.12 4.92; O -3.05 0.21 2.50; Si -1.57 -0.45 2.34; H -1.83 -0.30 0.78; O -0.27 0.59 2.20; Si 0.79 1.30 3.30; H 1.49 2.39 2.60; H 1.72 0.27 3.82; H -0.07 1.82 4.39; O -1.44 -1.08 3.86; Si -0.70 -2.27 4.72; H -1.05 -2.04 6.14; H 0.77 -2.21 4.55; H -1.20 -3.60 4.29"}], "lowest_complexes_found": [{"what": "the products' complex", "enthalpy_over_the_free_reactants_at_298_K_kJ_mol": {"ωB97M-V": 37.7, "PW6B95-D3(BJ)": 35.1, "PBE0-D3(BJ)": 42.4, "r²SCAN-D4": 52.5, "range": "17.4 kJ/mol, 42% of their mean size", "signs": "agree"}, "entropy_at_298_K_J_mol_K": -221.6, "parting": ["Hf–Cl 4.05 Å, order 0.02", "Si–H 2.43 Å, order 0.09"], "forming": ["Hf–H 1.84 Å, order 0.80", "Si–Cl 2.03 Å, order 1.19"], "other_bonds_between_the_two": ["Hf–O 2.30 Å, order 0.29"], "charge_on_the_first_reactants_atoms_e": 0.03}]}], "rates": {"°C": [100, 200, 300, 400], "log10_rate_constant_cm3_per_molecule_and_s": {"ωB97M-V": [-27.5, -25.4, -24.0, -23.0], "PW6B95-D3(BJ)": [-25.9, -24.2, -23.0, -22.1], "PBE0-D3(BJ)": [-27.3, -25.3, -23.9, -22.9], "r²SCAN-D4": [-28.5, -26.3, -24.7, -23.6], "range": [2.6, 2.1, 1.7, 1.5]}, "ωB97M-V_log10_chance_per_collision": [-17.8, -15.8, -14.4, -13.5], "ωB97M-V_limited_at_300_°C_by": "a saddle", "ωB97M-V_tunnelling_factor_at_the_highest_saddle": [1.0, 1.0, 1.0, 1.0]}, "doubts": ["Some of these results are doubtful; see the notes after them."], "notes_on_the_results": {"doubts": ["The highest saddle is also held by another of the model's groups (Hf–O 2.29 Å, order 0.31). Unless that is a neighbouring group of the site itself, a surface may not offer it, so the saddle may lie too low."]}, "run_times": ["search over shapes, conformers and spins, with the learned potential OrbMol-v2, 4 runs (14 to 17 atoms): 50 to 73 s each on 4 vCPUs (AMD EPYC, Intel Xeon).", "ωB97X-D3(BJ) relaxations and vibrations, and single points in four functionals, in PySCF, 3 runs (14 to 17 atoms): 906 to 1,118 s each on 8 vCPUs (AMD EPYC).", "ωB97X-D3(BJ) relaxations and vibrations, and single points in four functionals, in PySCF (17 atoms): 846 s on 16 vCPUs (AMD EPYC).", "search for a reaction's path, with the learned potential OrbMol-v2, 2 runs (31 atoms): 1,431 to 2,346 s each on 16 vCPUs (AMD EPYC).", "ωB97X-D3(BJ) saddle search and vibrations, and single points in four functionals, in PySCF (31 atoms): 5,319 s on 32 vCPUs (Intel Xeon).", "ωB97X-D3(BJ) relaxation of a complex, its vibrations, and single points in four functionals, in PySCF (31 atoms): 7,773 s on 32 vCPUs (AMD EPYC).", "CCSD(T) in a triple-zeta basis, and MP2 in that and a quadruple-zeta one, in PySCF, 2 runs (14 to 17 atoms): 2,468 to 5,719 s each on 32 vCPUs (AMD EPYC).", "CCSD(T) in a triple-zeta basis, and MP2 in that and a quadruple-zeta one, in PySCF, 2 runs (14 to 17 atoms): 1,438 to 2,206 s each on 16 vCPUs (AMD EPYC)."]}